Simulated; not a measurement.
{"reaction": "SiH3N(CH3)2 + SiCl2 → CH3N(CH3)SiH2SiHCl2", "what": "Insertion in the gas: SiCl2 inserts into the Si–H bond.", "about": "One reaction of two uncharged molecules in the gas. The first is a precursor for atomic layer or chemical vapour deposition, a fragment of one or the product of its earlier exchanges, and the other a co-reactant, etchant, by-product or radical that it may meet. Such reactions run where doses overlap, and are only analogues of those on a surface. The reaction was listed by rule, so the same pair may react faster in another way, and its molecules may never have been made. Each is taken as a monomer, though some, such as BH3 and many of Al's, dimerise. Formulas show which atoms are joined, and no multiple bonds.", "method": {"program": "PySCF 2.15.1, in Gaussian basis sets with density fitting. Elements beyond Kr have scalar-relativistic core potentials, and lighter ones no relativity.", "search": "The learned potential OrbMol-v2 searched each molecule's shapes, conformers and spins. It sought the path from random guesses with the bonds half made, and by drawing the free molecules together, and followed each saddle down on both sides. Isomers of one complex are taken to interconvert freely.", "structures": "The lowest few forms of each molecule and the lowest path's saddles were relaxed in ωB97X-D3(BJ), in def2-TZVP with def2-SVP on C and H. So were that path's intermediates, and the reactants' complex and the deepest one where the potential binds them by over 34 kJ/mol, in one whole spin. That functional also gave the harmonic vibrations (by finite differences), the dipoles, the Mayer bond orders and the Hirshfeld charges, whose free atoms are spherical, spin-restricted Hartree–Fock ones.", "energies": "Single points on those structures in def2-TZVPD, with no counterpoise correction. ωB97M-V is the main method, and each molecule has the spin that is lowest in it. Open shells are unrestricted, and so is a singlet saddle, pair's complex or molecule with a partly filled d shell, where ωB97X-D3(BJ) finds that lower. Those states were tested for stability only in that functional, from which the others start. The d⁰ molecules of Cr, Ru and Os were tested too, unless a doubt says otherwise, but are taken as open shells only where all four functionals prefer that by 8 kJ/mol or more, since exact exchange favours it. Other singlet molecules are restricted and untested. r²SCAN has no exact exchange, and usually puts barriers too low. Spin–orbit coupling is left out, but for the levels of free O, OH and halogen atoms, which are from separate first-order PBE0 runs in our DFT code.", "CCSD(T)": "On restricted Hartree–Fock orbitals with a frozen core, in def2-TZVPP, plus MP2's change on going to def2-QZVPP. It isn't extrapolated to a complete basis. Transition metals' outer s and p shells, and the d shells of Ga to Br and In to I, are correlated in these valence bases with no counterpoise correction, which overbinds their saddles and complexes (by up to 26 kJ/mol, or 39%, in a few tests in MP2).", "thermal_terms": "Ideal gases at 1 bar, of rigid rotors with unscaled harmonic vibrations, each in one conformer. The entropy of modes under about 100 cm⁻¹ is damped by Grimme's formula. All the methods share these terms.", "rates": "Transition-state theory from the free reactants over each saddle, with Eckart's tunnelling. That is in series with their meeting, as hard spheres 5 Å across, and with the products' parting, by detailed balance with such a meeting (or for a single product, with its falling apart at kT/h). They're forward rates, in the limit of high pressure, with any complex in a steady state. An error of 10 kJ/mol changes one eightfold at 300 °C. The shared entropies' error can be tenfold too, and isn't in the spread."}, "known_errors": ["Against measurements on small molecules, ωB97M-V missed three of our five marks. Its reaction enthalpies are off by 7 kJ/mol on average (8%) in 27 cases with no transition metal, which passed, and by 20 (24%) in 14 with one, which missed. Its 16 rates of abstraction are off threefold on average, which passed. Its 12 other rates are off twentyfold, and their changes between like cases by 106%, which missed. The worst are its only two of transition metals: Ti(NMe2)4 with NH3 is ten million times too slow, for no known reason, and Fe(CO)4 with H2, which changes spin, 20,000 times too fast. Its 20 activation energies are off by 7 kJ/mol (42%), which missed. In that order CCSD(T), which lacks that Ti case, is off by 6%, 16%, elevenfold, eightfold and 21%. Four more cases have no calculated rate. Nearly all the rates are of silanes and germanes, and none is of Mo, W, Ru, Rh or Ir, nor of an exchange between centres, a silylation, an addition to an oxo or a transfer of O.", "In 47 random cases with a rate, most of them small, a separate search from other random starts gave one over ten times higher in 1 (2%), by 300,000 times, and over ten times lower in 2.", "DFT refines only the potential's lowest saddle for a stage, unless that fails. "], "molecules": {"SiH3N(CH3)2": {"spin": "singlet", "reacting_bonds": ["Si–H 1.49 Å, order 0.95"], "charges_e": ["Si +0.34"], "dipole_D": 1.06, "symmetry_number": 1}, "SiCl2": {"spin": "singlet", "dipole_D": 0.89, "symmetry_number": 2}, "CH3N(CH3)SiH2SiHCl2": {"spin": "singlet", "reacting_bonds": ["Si–Si 2.33 Å, order 0.90", "Si–H 1.48 Å, order 0.94"], "charges_e": ["Si +0.27", "Si +0.24"], "dipole_D": 1.68, "symmetry_number": 1}}, "the_parted_bond_in_the_product": "Si–H 3.33 Å, order 0.00", "reaction_enthalpy_at_298_K_kJ_mol": {"ωB97M-V": -128.2, "PW6B95-D3(BJ)": -139.0, "PBE0-D3(BJ)": -156.6, "r²SCAN-D4": -155.0, "CCSD(T)": -140.0, "range": "28.4 kJ/mol, 20% of their mean size", "signs": "agree"}, "of_which_zero_point_kJ_mol": 7.3, "reaction_entropy_at_298_K_J_mol_K": -172.3, "ωB97M-V_reaction_free_energy_at_1_bar_kJ_mol": {"100 °C": -63.0, "200 °C": -44.5, "300 °C": -26.1, "400 °C": -7.8}, "paths": [{"whole_spin": "singlet", "tries": 176, "path": "The lowest found. A lower one may exist.", "stages": [{"saddle_between": "the reactants' complex and the product, by descents on the potential, whose saddle is like this one", "imaginary_mode_cm-1": "328i", "enthalpy_over_the_free_reactants_at_298_K_kJ_mol": {"ωB97M-V": 38.0, "PW6B95-D3(BJ)": 20.4, "PBE0-D3(BJ)": 6.7, "r²SCAN-D4": 3.6, "CCSD(T)": 32.9, "range": "34.4 kJ/mol, 169% of their mean size", "signs": "agree"}, "of_which_zero_point_kJ_mol": 3.2, "entropy_at_298_K_J_mol_K": -177.3, "parting": ["Si–H 1.75 Å, order 0.40"], "forming": ["Si–Si 2.40 Å, order 0.70", "Si–H 1.68 Å, order 0.52"], "charge_on_the_first_reactants_atoms_e": 0.14, "structure_Å": "C 0.00 0.00 0.00; H 0.59 0.93 0.03; H 0.44 -0.70 0.72; H 0.10 -0.45 -1.01; N -1.39 0.27 0.33; C -2.02 1.25 -0.54; H -1.50 2.22 -0.47; H -2.00 0.93 -1.60; H -3.07 1.40 -0.25; Si -2.30 -0.87 1.21; H -1.65 -1.35 2.44; H -3.60 -0.18 1.41; H -3.27 -2.30 0.99; Cl -1.93 -4.68 1.24; Si -2.03 -2.97 0.08; Cl -3.27 -3.42 -1.52"}], "lowest_complexes_found": [{"what": "the reactants' complex", "enthalpy_over_the_free_reactants_at_298_K_kJ_mol": {"ωB97M-V": -89.7, "PW6B95-D3(BJ)": -89.4, "PBE0-D3(BJ)": -94.9, "r²SCAN-D4": -90.6, "range": "5.5 kJ/mol, 6% of their mean size", "signs": "agree"}, "entropy_at_298_K_J_mol_K": -188.5, "parting": ["Si–H 1.47 Å, order 0.97"], "forming": ["Si–Si 3.25 Å, order 0.04", "Si–H 3.42 Å, order 0.00"], "other_bonds_between_the_two": ["N–Si 2.03 Å, order 0.59"], "charge_on_the_first_reactants_atoms_e": 0.27}]}], "rates": {"°C": [100, 200, 300, 400], "log10_rate_constant_cm3_per_molecule_and_s": {"ωB97M-V": [-21.1, -19.8, -19.0, -18.4], "PW6B95-D3(BJ)": [-18.6, -17.9, -17.4, -17.1], "PBE0-D3(BJ)": [-16.7, -16.4, -16.2, -16.0], "r²SCAN-D4": [-16.3, -16.1, -15.9, -15.8], "CCSD(T)": [-20.3, -19.3, -18.6, -18.0], "range": [4.8, 3.7, 3.1, 2.6]}, "ωB97M-V_log10_chance_per_collision": [-11.6, -10.4, -9.6, -9.1], "ωB97M-V_limited_at_300_°C_by": "a saddle", "ωB97M-V_tunnelling_factor_at_the_highest_saddle": [1.1, 1.0, 1.0, 1.0]}, "doubts": ["A single product has to lose its energy in collisions, so at a reactor's low pressure the rate can be far lower, or the product may fall apart in another way."], "run_times": ["search over shapes, conformers and spins, with the learned potential OrbMol-v2, 3 runs (3 to 16 atoms): 10 to 65 s each on 4 vCPUs (AMD EPYC).", "ωB97X-D3(BJ) relaxations and vibrations, and single points in four functionals, in PySCF, 2 runs (3 to 13 atoms): 74 to 245 s each on 4 vCPUs (AMD EPYC).", "ωB97X-D3(BJ) relaxations and vibrations, and single points in four functionals, in PySCF (16 atoms): 989 s on 8 vCPUs (AMD EPYC).", "search for a reaction's path, with the learned potential OrbMol-v2, 2 runs (16 atoms): 420 to 603 s each on 16 vCPUs (AMD EPYC).", "ωB97X-D3(BJ) saddle search and vibrations, and single points in four functionals, in PySCF (16 atoms): 911 s on 8 vCPUs (AMD EPYC).", "ωB97X-D3(BJ) relaxation of a complex, its vibrations, and single points in four functionals, in PySCF (16 atoms): 792 s on 8 vCPUs (AMD EPYC).", "CCSD(T) in a triple-zeta basis, and MP2 in that and a quadruple-zeta one, in PySCF, 2 runs (16 atoms): 2,500 to 2,825 s each on 16 vCPUs (AMD EPYC, Intel Xeon).", "CCSD(T) in a triple-zeta basis, and MP2 in that and a quadruple-zeta one, in PySCF (13 atoms): 349 s on 8 vCPUs (AMD EPYC).", "CCSD(T) in a triple-zeta basis, and MP2 in that and a quadruple-zeta one, in PySCF (3 atoms): 32 s on 4 vCPUs (AMD EPYC)."]}